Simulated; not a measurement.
{"material": "A monolayer of SiTe, of SnS's type, with 180° walls", "series": ["180° walls in monolayers of SnS's type, with X and Te: the element X changes", "180° walls in monolayers of SnS's type, with Si and X: the element X changes"], "method": "Plane-wave PAW DFT in VASP, with static nuclei and no spin or spin–orbit coupling, for a free-standing layer. The layer's type of structure is assumed, and it may never have been made in that form. Stripes of the two polarities, with two uncharged walls along the first lattice vector, are relaxed in r²SCAN+rVV10, PBEsol and LDA, each on its own uniform layer's lattice, at 400 eV and 8×1 k-points in the wider cell. The starts aren't shaken, so a wall may be at a minimum or at the top of its barrier to motion, and no reconstruction was searched for. The FFT grids are set by hand, so that compared runs share them, and VASP warns wherever one is under its accurate size.", "definitions": "The layer has two puckered planes, in a rectangular cell of 4 atoms. Its polar shift is the metals' along x (armchair), against the chalcogens that they face across the layer. A wall's energy is half the stripes' over the uniform layer's in the same cell, per length, and is negative if stripes are preferred. It's a lone wall's only where the stripes reach nearly the whole uniform shift. Its width is twice the uniform shift over the steepest gradient between rows, and so can't be much under their spacing.", "known_errors": ["These walls weren't checked against measurements. Their energy follows the depth of the polar well, which differs widely between the methods."], "doubts": ["Some of these results are doubtful; see the notes after them."], "walls that start on a row with an upper metal, in a period of 6 cells": {"the_stripes_vanish_in": ["PBEsol", "LDA"], "energy_of_a_wall_meV_per_A": {"r²SCAN+rVV10": 95.59}, "share_of_the_uniform_shift_that_the_stripes_reach": {"r²SCAN+rVV10": 0.56}, "r²SCAN+rVV10": {"distance_between_walls_A": 12.2, "polar_shift_of_each_row_A": [0.0, 0.109, 0.175, 0.198, 0.175, 0.109, 0.0, -0.109, -0.175, -0.198, -0.175, -0.109], "polar_shift_with_no_walls_A": 0.353}}, "walls that start on a row with an upper metal, in a period of 10 cells": {"the_stripes_vanish_in": ["PBEsol", "LDA"], "energy_of_a_wall_meV_per_A": {"r²SCAN+rVV10": 113.34}, "width_A": {"r²SCAN+rVV10": 8.6}, "share_of_the_uniform_shift_that_the_stripes_reach": {"r²SCAN+rVV10": 0.9}, "r²SCAN+rVV10": {"distance_between_walls_A": 20.4, "polar_shift_of_each_row_A": [0.0, 0.169, 0.26, 0.298, 0.315, 0.319, 0.315, 0.298, 0.26, 0.169, 0.0, -0.169, -0.26, -0.298, -0.315, -0.319, -0.315, -0.298, -0.26, -0.169], "polar_shift_with_no_walls_A": 0.354}}, "walls that start between two rows, in a period of 6 cells": {"the_stripes_vanish_in": ["PBEsol", "LDA"], "energy_of_a_wall_meV_per_A": {"r²SCAN+rVV10": 95.56}, "share_of_the_uniform_shift_that_the_stripes_reach": {"r²SCAN+rVV10": 0.54}, "r²SCAN+rVV10": {"distance_between_walls_A": 12.2, "polar_shift_of_each_row_A": [-0.063, 0.063, 0.144, 0.191, 0.191, 0.144, 0.063, -0.063, -0.144, -0.191, -0.191, -0.144], "polar_shift_with_no_walls_A": 0.353}}, "walls that start between two rows, in a period of 10 cells": {"the_stripes_vanish_in": ["PBEsol", "LDA"], "energy_of_a_wall_meV_per_A": {"r²SCAN+rVV10": 113.33}, "width_A": {"r²SCAN+rVV10": 7.6}, "share_of_the_uniform_shift_that_the_stripes_reach": {"r²SCAN+rVV10": 0.9}, "r²SCAN+rVV10": {"distance_between_walls_A": 20.4, "polar_shift_of_each_row_A": [-0.096, 0.096, 0.221, 0.286, 0.307, 0.32, 0.319, 0.307, 0.286, 0.221, 0.096, -0.096, -0.221, -0.286, -0.307, -0.319, -0.319, -0.307, -0.286, -0.221], "polar_shift_with_no_walls_A": 0.354}}, "lower_wall_in_the_wider_stripes": {"r²SCAN+rVV10": "too close to tell"}, "r²SCAN+rVV10_structure_of_the_wider_stripes_with_walls_between_two_rows": {"cell_A": [[4.3243, 0.0, 0.0], [0.0, 40.7138, 0.0], [0.0, 0.0, 17.0]], "fractional_positions": {"Si": "0.0172 0.9996 0.5660; 0.5737 0.0504 0.4340; 0.1122 0.1006 0.5675; 0.6373 0.1506 0.4322; 0.1490 0.2003 0.5683; 0.6541 0.2501 0.4317; 0.1541 0.2999 0.5683; 0.6490 0.3497 0.4317; 0.1373 0.3994 0.5678; 0.6122 0.4494 0.4325; 0.0737 0.4996 0.5660; 0.5172 0.5504 0.4340; 0.9787 0.6006 0.5675; 0.4536 0.6506 0.4322; 0.9419 0.7003 0.5683; 0.4368 0.7501 0.4317; 0.9368 0.7999 0.5683; 0.4419 0.8497 0.4317; 0.9536 0.8994 0.5678; 0.4787 0.9494 0.4325", "Te": "0.5514 0.0499 0.5866; 0.0395 0.0001 0.4134; 0.5710 0.1500 0.5851; 0.0611 0.0998 0.4147; 0.5802 0.2500 0.5848; 0.0779 0.2000 0.4152; 0.5779 0.3500 0.5848; 0.0802 0.3000 0.4152; 0.5611 0.4502 0.5853; 0.0710 0.4000 0.4149; 0.5395 0.5499 0.5866; 0.0514 0.5001 0.4134; 0.5199 0.6500 0.5851; 0.0298 0.5998 0.4147; 0.5107 0.7500 0.5848; 0.0130 0.7000 0.4152; 0.5130 0.8500 0.5848; 0.0107 0.8000 0.4152; 0.5298 0.9502 0.5853; 0.0199 0.9000 0.4149"}}, "notes_on_the_results": {"doubts": ["In PBEsol and LDA even the wider stripes vanish as they relax, so no wall is given. Stripes that were wider still might survive.", "In r²SCAN+rVV10 the gap closes in the stripes, so their energies depend more on the k-mesh."]}, "run_times": ["r²SCAN+rVV10 relaxation in VASP, 3 runs (4 atoms): 148 to 838 s each on 8 vCPUs (AMD EPYC, Intel Xeon).", "r²SCAN+rVV10 relaxation in VASP (4 atoms): 292 s on 16 vCPUs (AMD EPYC).", "r²SCAN+rVV10 relaxation in VASP, 9 runs (24 to 40 atoms): 326 to 4,164 s each on 32 vCPUs (AMD EPYC, Intel Xeon).", "PBEsol relaxation in VASP, 3 runs (4 atoms): 63 to 209 s each on 8 vCPUs (AMD EPYC).", "PBEsol relaxation in VASP, 6 runs (24 to 40 atoms): 136 to 1,777 s each on 32 vCPUs (AMD EPYC).", "LDA relaxation in VASP, 3 runs (4 atoms): 49 to 248 s each on 8 vCPUs (AMD EPYC, Intel Xeon).", "LDA relaxation in VASP, 7 runs (24 to 40 atoms): 155 to 1,899 s each on 32 vCPUs (AMD EPYC, Intel Xeon)."]}